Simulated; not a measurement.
{"reaction": "SiCl(CH3)3 + Si(OCH3)(OSiH3)3 → Si(CH3)3(OCH3) + SiCl(OSiH3)3", "site": "Si(OCH3)(OSiH3)3 stands for a methoxy group. The surface is silica.", "what": "Exchange. It breaks Si–Cl and Si–O, and makes Si–O and Si–Cl.", "about": "In area-selective deposition, unwanted growth often starts at a few sites or flaws of the surface that should stay bare. This is one first reaction at such a site, of a precursor, a fragment of one, an inhibitor, a co-reactant or a by-product. The second reactant is a small molecule that stands for one site of a surface, and its other groups only cap the bonds that would go on into the solid. It's free in the gas, so it lacks the solid's stiffness, crowding and neighbouring sites, and a cap that bends round and binds can set a value or a trend. Each molecule is taken as a monomer, though some dimerise, as many of Al's do. The entropies and rates are those of two free molecules, so they don't give a chance of sticking to a surface. The reaction was listed by rule, so the same pair may react faster in another way, and its molecules may never have been made. A complex may be held by a cap, and needn't be the lowest. Formulas show which atoms were joined at the start, and no multiple bonds.", "method": {"program": "PySCF 2.15.1, in Gaussian basis sets with density fitting. Elements beyond Kr have scalar-relativistic core potentials, and lighter ones no relativity.", "search": "The learned potential OrbMol-v2 searched each molecule's shapes, conformers and spins. It sought the path from random guesses with the bonds half made, and by drawing the free molecules together, and followed each saddle down on both sides. Isomers of one complex are taken to interconvert freely.", "structures": "The lowest few forms of each molecule and the lowest path's saddles were relaxed in ωB97X-D3(BJ), in def2-TZVP with def2-SVP on C and H. So were that path's intermediates, and the reactants' complex and the deepest one where the potential binds them by over 34 kJ/mol, in one whole spin. That functional also gave the harmonic vibrations (by finite differences), the dipoles, the Mayer bond orders and the Hirshfeld charges, whose free atoms are spherical, spin-restricted Hartree–Fock ones.", "energies": "Single points on those structures in def2-TZVPD, with no counterpoise correction. ωB97M-V is the main method, and each molecule has the spin that is lowest in it. Open shells are unrestricted, and so is a singlet saddle, pair's complex or molecule with a partly filled d shell, where ωB97X-D3(BJ) finds that lower. Those states were tested for stability only in that functional, from which the others start. The d⁰ molecules of Cr, Ru and Os were tested too, unless a doubt says otherwise, but are taken as open shells only where all four functionals prefer that by 8 kJ/mol or more, since exact exchange favours it. Other singlet molecules are restricted and untested. r²SCAN has no exact exchange, and usually puts barriers too low. Spin–orbit coupling is left out, but for the levels of free O, OH and halogen atoms, which are from separate first-order PBE0 runs in our DFT code.", "CCSD(T)": "On restricted Hartree–Fock orbitals with a frozen core, in def2-TZVPP, plus MP2's change on going to def2-QZVPP. It isn't extrapolated to a complete basis. Transition metals' outer s and p shells, and the d shells of Ga to Br and In to I, are correlated in these valence bases with no counterpoise correction, which overbinds their saddles and complexes (by up to 26 kJ/mol, or 39%, in a few tests in MP2).", "thermal_terms": "Ideal gases at 1 bar, of rigid rotors with unscaled harmonic vibrations, each in one conformer. The entropy of modes under about 100 cm⁻¹ is damped by Grimme's formula. All the methods share these terms.", "rates": "Transition-state theory from the free reactants over each saddle, with Eckart's tunnelling. That is in series with their meeting, as hard spheres 5 Å across, and with the products' parting, by detailed balance with such a meeting (or for a single product, with its falling apart at kT/h). They're forward rates, in the limit of high pressure, with any complex in a steady state. An error of 10 kJ/mol changes one eightfold at 300 °C. The shared entropies' error can be tenfold too, and isn't in the spread."}, "known_errors": ["Against measurements on small molecules, ωB97M-V missed three of our five marks. Its reaction enthalpies are off by 7 kJ/mol on average (8%) in 27 cases with no transition metal, which passed, and by 20 (24%) in 14 with one, which missed. Its 16 rates of abstraction are off threefold on average, which passed. Its 12 other rates are off twentyfold, and their changes between like cases by 106%, which missed. The worst are its only two of transition metals: Ti(NMe2)4 with NH3 is ten million times too slow, for no known reason, and Fe(CO)4 with H2, which changes spin, 20,000 times too fast. Its 20 activation energies are off by 7 kJ/mol (42%), which missed. In that order CCSD(T), which lacks that Ti case, is off by 6%, 16%, elevenfold, eightfold and 21%. Four more cases have no calculated rate. Nearly all the rates are of silanes and germanes, and none is of Mo, W, Ru, Rh or Ir, nor of an exchange between centres, a silylation, an addition to an oxo or a transfer of O.", "In 47 random cases with a rate, most of them small, a separate search from other random starts gave one over ten times higher in 1 (2%), by 300,000 times, and over ten times lower in 2.", "DFT refines only the potential's lowest saddle for a stage, unless that fails. ", "No site's model was checked against a measurement on a surface. So a small difference between two sites may be chance."], "molecules": {"SiCl(CH3)3": {"spin": "singlet", "reacting_bonds": ["Si–Cl 2.08 Å, order 1.09"], "charges_e": ["Si +0.39"], "dipole_D": 2.32, "symmetry_number": 3}, "Si(OCH3)(OSiH3)3": {"spin": "singlet", "reacting_bonds": ["Si–O 1.62 Å, order 1.24"], "charges_e": ["Si +0.60"], "dipole_D": 1.13, "symmetry_number": 1}, "Si(CH3)3(OCH3)": {"spin": "singlet", "reacting_bonds": ["Si–O 1.66 Å, order 1.12"], "charges_e": ["Si +0.43"], "dipole_D": 1.14, "symmetry_number": 1}, "SiCl(OSiH3)3": {"spin": "singlet", "reacting_bonds": ["Si–Cl 2.06 Å, order 1.12"], "charges_e": ["Si +0.57"], "dipole_D": 0.12, "symmetry_number": 3}}, "reaction_enthalpy_at_298_K_kJ_mol": {"ωB97M-V": 24.4, "PW6B95-D3(BJ)": 24.7, "PBE0-D3(BJ)": 25.1, "r²SCAN-D4": 24.5, "CCSD(T)": 24.2, "range": "0.9 kJ/mol, 4% of their mean size", "signs": "agree"}, "of_which_zero_point_kJ_mol": -1.4, "reaction_entropy_at_298_K_J_mol_K": 5.0, "ωB97M-V_reaction_free_energy_at_1_bar_kJ_mol": {"100 °C": 22.7, "200 °C": 22.4, "300 °C": 22.2, "400 °C": 22.0}, "paths": [{"whole_spin": "singlet", "tries": 248, "path": "The lowest found. A lower one may exist.", "stages": [{"saddle_between": "the reactants' complex and the products' complex, by descents in DFT", "imaginary_mode_cm-1": "106i", "enthalpy_over_the_free_reactants_at_298_K_kJ_mol": {"ωB97M-V": 102.9, "PW6B95-D3(BJ)": 101.5, "PBE0-D3(BJ)": 111.4, "r²SCAN-D4": 113.1, "range": "11.6 kJ/mol, 11% of their mean size", "signs": "agree"}, "of_which_zero_point_kJ_mol": 10.1, "entropy_at_298_K_J_mol_K": -239.7, "parting": ["Si–Cl 2.39 Å, order 0.65", "Si–O 1.69 Å, order 0.92"], "forming": ["Si–O 2.01 Å, order 0.45", "Si–Cl 3.04 Å, order 0.13"], "charge_on_the_first_reactants_atoms_e": -0.09, "structure_Å": "C 0.00 0.00 0.00; H -1.06 0.27 -0.07; H 0.17 -0.35 1.03; H 0.61 0.90 -0.18; Si 0.37 -1.34 -1.24; C 2.03 -0.86 -2.04; H 2.38 -1.65 -2.73; H 2.85 -0.64 -1.35; H 1.85 0.04 -2.65; C -0.66 -1.41 -2.81; H -0.36 -0.58 -3.47; H -1.73 -1.38 -2.61; H -0.44 -2.35 -3.35; Cl -1.30 -2.73 -0.24; C 2.48 -2.32 0.61; H 2.43 -2.92 1.53; H 3.46 -2.44 0.13; H 2.30 -1.27 0.86; O 1.44 -2.75 -0.29; Si 1.22 -4.42 -0.44; O 0.59 -5.05 0.90; Si -0.47 -4.74 2.13; H -0.26 -3.37 2.66; H -0.11 -5.71 3.20; H -1.87 -4.97 1.73; O 2.74 -4.98 -0.54; Si 3.60 -6.06 0.36; H 4.94 -6.20 -0.26; H 3.74 -5.55 1.75; H 2.91 -7.38 0.40; O 0.45 -4.73 -1.81; Si -1.05 -5.32 -2.20; H -1.77 -5.78 -0.99; H -0.80 -6.49 -3.08; H -1.82 -4.32 -2.96"}], "lowest_complexes_found": [{"what": "the products' complex", "enthalpy_over_the_free_reactants_at_298_K_kJ_mol": {"ωB97M-V": -8.5, "PW6B95-D3(BJ)": -12.3, "PBE0-D3(BJ)": -4.4, "r²SCAN-D4": -2.9, "range": "9.4 kJ/mol, of values near zero", "signs": "agree"}, "entropy_at_298_K_J_mol_K": -199.8, "parting": ["Si–Cl 4.56 Å, order 0.00", "Si–O 3.35 Å, order 0.00"], "forming": ["Si–O 1.67 Å, order 1.00", "Si–Cl 2.05 Å, order 1.11"], "charge_on_the_first_reactants_atoms_e": 0.08}]}], "rates": {"°C": [100, 200, 300, 400], "log10_rate_constant_cm3_per_molecule_and_s": {"ωB97M-V": [-33.2, -29.9, -27.7, -26.1], "PW6B95-D3(BJ)": [-33.1, -29.8, -27.6, -26.0], "PBE0-D3(BJ)": [-34.4, -30.8, -28.5, -26.7], "r²SCAN-D4": [-34.7, -31.0, -28.6, -26.9], "range": [1.6, 1.2, 1.0, 0.9]}, "ωB97M-V_log10_chance_per_collision": [-23.7, -20.4, -18.2, -16.6], "ωB97M-V_limited_at_300_°C_by": "a saddle", "ωB97M-V_tunnelling_factor_at_the_highest_saddle": [1.0, 1.0, 1.0, 1.0]}, "run_times": ["search over shapes, conformers and spins, with the learned potential OrbMol-v2, 4 runs (14 to 21 atoms): 29 to 102 s each on 4 vCPUs (AMD EPYC, Intel Xeon).", "ωB97X-D3(BJ) relaxations and vibrations, and single points in four functionals, in PySCF, 2 runs (14 to 18 atoms): 279 to 464 s each on 8 vCPUs (AMD EPYC, Intel Xeon).", "ωB97X-D3(BJ) relaxations and vibrations, and single points in four functionals, in PySCF, 2 runs (17 to 21 atoms): 846 to 1,387 s each on 16 vCPUs (AMD EPYC).", "search for a reaction's path, with the learned potential OrbMol-v2, 2 runs (35 atoms): 2,872 to 3,067 s each on 16 vCPUs (AMD EPYC).", "ωB97X-D3(BJ) saddle search and vibrations, and single points in four functionals, in PySCF (35 atoms): 16,374 s on 32 vCPUs (Intel Xeon).", "a saddle search in PySCF, with no result as it passed its time limit: 60,004 s on 32 vCPUs (AMD EPYC).", "a saddle search in PySCF, with no result as it passed its time limit: 60,004 s on 60 vCPUs (AMD EPYC).", "ωB97X-D3(BJ) relaxation of a complex, its vibrations, and single points in four functionals, in PySCF, 2 runs (35 atoms): 4,939 to 9,757 s each on 32 vCPUs (AMD EPYC).", "CCSD(T) in a triple-zeta basis, and MP2 in that and a quadruple-zeta one, in PySCF, 2 runs (14 to 18 atoms): 504 to 2,697 s each on 16 vCPUs (AMD EPYC).", "CCSD(T) in a triple-zeta basis, and MP2 in that and a quadruple-zeta one, in PySCF, 2 runs (17 to 21 atoms): 2,468 to 4,379 s each on 32 vCPUs (AMD EPYC)."]}